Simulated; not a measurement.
{"formula": "Y3Ni3In", "space_group": "Cmcm", "property": "plasma frequency and Fermi velocity", "method": {"name": "r²SCAN", "program": "The DFT code and BoltzTraP2 26.3.1", "known_error": "In our tests on 28 metals, its plasma frequencies missed the measured ones by 13% in the median and were mostly too high, most of all in the magnets Fe and FeSn, at 1.7 and 2.6 times the measured."}, "notes": ["BoltzTraP2 interpolated the bands from 949 irreducible k-points. The sums over the Fermi surface are at 300 K, without spin–orbit coupling. The plasma frequency is Drude's, unscreened. All electrons are taken to have one mean free path λ, which isn't calculated. Correlations that make electrons heavier are left out."], "values": {"plasma_frequency_eV": 2.88, "rms_fermi_velocity_1e5_m_per_s": 2.9, "resistivity_times_mean_free_path_1e-16_ohm_m2": 19.1, "lowest_plasma_frequency_eV": 2.25, "highest_plasma_frequency_eV": 3.58, "resistivity_times_mean_free_path_along_best_axis_1e-16_ohm_m2": 14.0, "resistivity_times_mean_free_path_along_worst_axis_1e-16_ohm_m2": 27.3}, "structure": {"cell": {"a": 4.265, "b": 9.876, "c": 13.306}, "sites": [["Y", "4c", 0, 0.016, 0.25], ["Y", "8f", 0, 0.2994, 0.1041], ["Ni", "4c", 0, 0.7234, 0.25], ["Ni", "8f", 0, 0.4047, 0.6007], ["In", "4a", 0, 0, 0]], "relaxed_in": "r²SCAN", "starting_structure": "a guess, made by putting other elements into a structure that a learned potential had relaxed, and scaling its cell"}, "ground_state": {"method": "r²SCAN", "program": "dft", "energy_above_hull_meV_per_atom": 53, "magnetic_order": "none"}, "notes_on_the_results": {"notes": ["The plasma frequency is 3.58 eV along a, 2.65 along c and 2.25 along b, with a root mean square of 2.88. On their own k-mesh, these sums have 0.76 states per eV and atom at the Fermi level.", "The resistivity times λ is 14.0 × 10⁻¹⁶ Ω m² along a, 20.4 along c and 27.3 along b, with a harmonic mean of 19.1."]}, "run_times": {"this_property": ["r²SCAN single point with band energies, 8 runs (14 atoms, 160 k-points): from 16 s (bands at 60 k-points) to 72 s (bands at 320 k-points) on 16 vCPUs (Intel Xeon), summing to 6.3 min.", "BoltzTraP2, band interpolation and Boltzmann transport, 4 runs (14 atoms, 10 bands): from 3 s (60 irreducible k-points) to 8 s (949 irreducible k-points) on 4 vCPUs (AMD EPYC), summing to 19 s.", "Together these used 1.7 vCPU-hours."]}}